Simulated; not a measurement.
{"series": "Diffusion of the host's own atoms along grain boundaries of Ni (fcc)", "what_changes": "the boundary", "about": "These values are gathered from the members' own records, and the series may have further members that aren't given here. A pair of members is compared in the methods that have both. The methods disagree on it if two put it in opposite orders, each by more than any stated margin, and it's otherwise too close to tell if one is within that margin. Signs are counted likewise. A percentage is null where the mean size is within the margin. Agreement between methods doesn't show that they're right.", "quantities": [{"quantity": "activation energy in the easiest direction, in eV", "methods_and_checks": ["Each activation energy counts from the lowest state in its own cell, so a boundary that binds the mover can have a higher one than the crystal and still carry more. H, B, C, N and O were made to travel only as interstitials. This sort missed its lab check, of activation energies in metals. Differences between guests in one metal were off by 0.41 eV, or 148% of their measured size. Differences between metals' self-diffusion were off by 0.50 eV, or 54% of their measured size. Most guests' measurements are of the triple product, which includes segregation, and were compared with the route's top over the guest in the perfect crystal. The median of three of our higher-energy boundaries stood for a polycrystal. Each was taken in its easiest direction, though a real polycrystal needs the harder ones too."], "members": [{"member": "Σ11 (113)[1-10] symmetric tilt boundary"}, {"member": "Σ3 (112)[1-10] symmetric tilt boundary"}, {"member": "Σ9 (221)[1-10] symmetric tilt boundary"}, {"member": "Σ5 (310)[001] symmetric tilt boundary"}, {"member": "Σ5 (210)[001] symmetric tilt boundary"}]}, {"quantity": "activation energy in the easiest direction less the perfect crystal's, in eV", "methods_and_checks": ["Each activation energy counts from the lowest state in its own cell, so a boundary that binds the mover can have a higher one than the crystal and still carry more. H, B, C, N and O were made to travel only as interstitials. This sort missed its lab check, of activation energies in metals. Differences between guests in one metal were off by 0.41 eV, or 148% of their measured size. Differences between metals' self-diffusion were off by 0.50 eV, or 54% of their measured size. Most guests' measurements are of the triple product, which includes segregation, and were compared with the route's top over the guest in the perfect crystal. The median of three of our higher-energy boundaries stood for a polycrystal. Each was taken in its easiest direction, though a real polycrystal needs the harder ones too."], "members": [{"member": "Σ11 (113)[1-10] symmetric tilt boundary"}, {"member": "Σ3 (112)[1-10] symmetric tilt boundary"}, {"member": "Σ9 (221)[1-10] symmetric tilt boundary"}, {"member": "Σ5 (310)[001] symmetric tilt boundary"}, {"member": "Σ5 (210)[001] symmetric tilt boundary"}]}]}